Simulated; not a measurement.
{"film": "amorphous In–Ga oxide (In:Ga = 1:5)", "defect": "one added F", "series": "Added F atoms in amorphous In–Ga oxide (In:Ga = 1:5), from site to site", "method": "Plane-wave PAW DFT in our DFT code, at the one k-point (¼, ¼, ¼) and at the film's own fixed lattice. r²SCAN found the structures, with the middle of a smooth cutoff at 330 eV in the searches and then at 540 eV. HSE06, DD-PBE0 and HISS are single points at those structures, at 510 eV. DD-PBE0 has 1/ε∞ = 0.298 of exact exchange, by the film's calculated ε∞, and HISS is a double range-separated hybrid. An even number of electrons was relaxed without spin, and then tested for a lower magnetic state in r²SCAN, but not in the hybrids. \"HSE06, relaxed\" is no single point, but has each structure converged again in HSE06. At each charge DFT relaxed starting structures about the site. Where a first round of those gave a form of the wanted sort, with an even number of electrons, a learned potential proposed more. The lowest form of that sort was taken, which needn't be the lowest in the cell. Where hops were searched, it then settled, step by step, into any lower minimum that it reaches with its charge kept, either over less than 0.2 eV or, if that minimum is no hop away, by a way no higher than its lowest hop. The film wasn't annealed about it. Only the ion F⁻ was searched, between the film's atoms or in the place of an O that it pushes out. The first starts lay within about 3.5 Å of the chosen O, and were followed wherever they relaxed to. A hop moves the defect by over 1.5 Å, or changes which anions are bonded to each other. It keeps its charge all the way, and in r²SCAN has a barrier back of at least 0.15 eV. Ways on which the charge leaves for a band weren't aimed at, and don't count. A move of under 2.5 Å counts only if the ion both loses a metal and gains one. Changing places with an O was hardly searched. A hop may only cross the void that it's in, and leaving that can take several times as much, so the lowest doesn't show how mobile it is. A hop's barrier is r²SCAN's highest saddle over the start, with no zero-point energy or correction for images. Where it has several, those within 0.1 eV of that one were tested too, and some lower ones, as where its prefactor is large. Its rate adds the waiting time over any of them that lengthens the wait by a quarter or more in some method. An untested one may still be the slowest. A rate is along that one way, and counts no time in any minimum but the start. A hop's end may fall further. A single hop may be undone, so these aren't the activation energies of diffusion. Climbing-image nudged elastic bands (NEBs) ran towards the likeliest neighbouring minima. A saddle was sought at each hump, and any that converged was relaxed down both sides, until saddles, or NEBs with no hump, joined the two ends, or a few rounds had run. The lowest hops found are given, with each sort of end in turn. Rates are from harmonic transition-state theory with quantum modes and no thermal expansion, times Skodje and Truhlar's tunnelling factor for a parabolic barrier. A prefactor is one saddle's rate divided by exp(−barrier/kT), so it includes the zero-point energy, which the barrier leaves out. Every method's rate has r²SCAN's prefactor, in which any other mode within 15 cm⁻¹ of zero counts as 15. The modes are the whole cell's, at the lower cutoff. Structures and charges are r²SCAN's. A way that was still unjoined after a few rounds of NEBs was dropped, unless those put it under every joined hop, in which case more were run. In, Ga and Zn count as bonded to O, F or N within 2.65, 2.35 and 2.5 Å, and to Cl within 0.35 more. Two anions are bonded within 2.1 Å, or 2.3 with Cl. A metal's count of O leaves out an added O₂. Its bond to O is broken or made if it passes that length by 0.15 Å on both sides.", "film's_making": "The film is modelled by 8 cubic, periodic and stoichiometric cells of 180 atoms, with no surface and no hydrogen of their own. A learned potential cooled each from a melt, at 10 K/ps from 1,900 to 700 K, at no pressure. r²SCAN relaxed the cells to zero pressure, though a cube keeps a shear stress of about 1 GPa, and aged them: it put a vacancy (neutral, and +2) or a proton at each O, or a hydride beside each metal atom, relaxed, undid that and relaxed again, and kept any form that was over 0.04 eV lower with no O–O or metal–metal bond. A wider search can still find lower ones. A sputtered or ALD film isn't made so, and its structure may differ.", "known_errors": "At 14 sites of seven such defects in two compositions, r²SCAN's search was repeated with about twice the starts and paths. Two, of F and Cl in an O's place, found lower starts and hadn't ended. Of the others' 14 lowest barriers, eight stayed within 0.05 eV, and six fell, by 3 to 23%, so a lower hop is often missed. Converged again in cells four times as large, in r²SCAN at the lower cutoff, 13 barriers moved by 0.06 eV (root mean square; 4% of their mean), and one of them by about 20%. Another, which moves 26 atoms, didn't converge there. At the same structures, 94 r²SCAN barriers, none of them O₂'s, differed in VASP by 0.05 eV (root mean square; 4% of their mean), and the oxide ion's by 9%. Against the RPA at the same structures, 131 barriers of F, Cl, N₂ and the oxide ion differed by 8% in r²SCAN, 4% in HSE06, 5% in DD-PBE0 and 14% in HISS (root mean squares, over their mean of 1.3 eV). These defects' prefactors weren't tested, and nor was the harmonic approximation.", "lab_check": "We know of no measured barrier or rate that is surely this defect's, so these values are unchecked.", "cell": {"atoms": "In12 Ga60 O108", "side_Å": 12.98, "film's_density_g/cm³": 5.5}, "site": "cell 2, site 125, an O that was chosen at random, apart from its cell's others", "charges": [{"charge": "−1", "start": {"it_is": "a fluoride ion", "its_anions": [{"atom": "F", "its_metals_(and_how_many_O_each_has)": "Ga at 1.95 Å (4 O), In at 2.16 Å (5 O)", "Bader_charge_e": -0.78}]}, "search": "21 relaxations at neighbouring places, 25 NEBs and 21 saddles, some of which may be the same", "hops": [{"hop": "F moves to another place", "its_move_Å": 1.88, "its_metals": {"kept": "none", "lost": "InGa", "gained": "Ga"}, "saddles_on_the_way": 1, "film's_change": {"furthest_move": "F by 1.88 Å", "move_over_0.5_Å": "1 F, 2 O, 1 In and 1 Ga", "bonds_broken": "1 In–O and 3 Ga–O", "bonds_made": "2 In–O and 1 Ga–O"}, "saddle": {"its_unstable_mode_moves_most": "F", "its_anions": [{"atom": "F", "its_metals_(and_how_many_O_each_has)": "Ga at 2.06 Å (4 O)", "Bader_charge_e": -0.82}], "atoms_within_3.5_Å_of_the_moving_F_xyz": "F 0.00 0.00 0.00; Ga 0.42 -1.99 -0.34; Ga 0.95 -0.22 2.19; Ga 1.22 2.16 -0.09; O 1.95 1.07 1.27; O 1.03 -1.91 1.47; O -1.20 -2.12 -1.28; O 1.72 -1.59 -1.55; O -2.71 1.37 -0.01; O -0.81 -0.27 2.99; Ga 3.01 -0.42 -0.96; O -0.31 3.17 0.50; In -2.78 -1.85 0.07; O 2.85 1.36 -1.11; O 0.89 2.68 -1.98", "imaginary_wavenumber_cm⁻¹": 86}, "end": {"it_is": "a fluoride ion", "its_anions": [{"atom": "F", "its_metals_(and_how_many_O_each_has)": "Ga at 1.86 Å (5 O)", "Bader_charge_e": -0.8}]}, "end_over_the_start_eV": {"r²SCAN": 0.84, "HSE06": 0.67, "DD-PBE0": 0.62, "HISS": 0.44, "HSE06, relaxed": 0.66}, "barrier_eV": {"r²SCAN": 1.35, "HSE06": 1.29, "DD-PBE0": 1.29, "HISS": 1.24, "HSE06, relaxed": 1.28}, "barrier's_range_across_methods": {"eV": 0.11, "percent_of_their_mean": 8}, "zero-point_change_eV": -0.01, "rates": {"100 °C": {"prefactor_THz": 290.0, "log10_of_the_rate_per_second": {"r²SCAN": -3.8, "HSE06": -3.0, "DD-PBE0": -3.0, "HISS": -2.3, "HSE06, relaxed": -2.8}, "range_in_decades": 1.5}, "250 °C": {"prefactor_THz": 330.0, "log10_of_the_rate_per_second": {"r²SCAN": 1.5, "HSE06": 2.1, "DD-PBE0": 2.1, "HISS": 2.5, "HSE06, relaxed": 2.2}, "range_in_decades": 1.0}, "400 °C": {"prefactor_THz": 360.0, "log10_of_the_rate_per_second": {"r²SCAN": 4.4, "HSE06": 4.9, "DD-PBE0": 4.9, "HISS": 5.2, "HSE06, relaxed": 5.0}, "range_in_decades": 0.8}}}, {"hop": "F moves to another place", "its_move_Å": 2.98, "its_metals": {"kept": "none", "lost": "InGa", "gained": "Ga"}, "saddles_on_the_way": 1, "film's_change": {"furthest_move": "F by 2.98 Å", "move_over_0.5_Å": "1 F, 1 Ga, 3 O and 1 In", "bonds_broken": "2 In–O and 5 Ga–O", "bonds_made": "2 In–O and 2 Ga–O"}, "saddle": {"its_unstable_mode_moves_most": "F", "its_anions": [{"atom": "F", "its_metals_(and_how_many_O_each_has)": "Ga at 1.86 Å (3 O)", "Bader_charge_e": -0.79}], "atoms_within_3.5_Å_of_the_moving_F_xyz": "F 0.00 0.00 0.00; Ga -0.46 -0.94 -1.54; O -0.34 -2.49 -0.48; O -1.51 0.42 -2.04; Ga 1.06 -2.24 0.85; O 2.19 -1.47 -0.30; O 1.91 0.65 1.90; Ga -2.60 1.01 -0.60; Ga 1.70 2.30 1.08; O -2.43 1.59 1.16; O -3.13 -0.68 0.11; O 1.38 2.88 -0.78; Ga 3.29 -0.20 0.47; In -2.25 -2.51 0.71; O -1.58 2.93 -0.89", "imaginary_wavenumber_cm⁻¹": 44}, "end": {"it_is": "a fluoride ion", "its_anions": [{"atom": "F", "its_metals_(and_how_many_O_each_has)": "Ga at 1.81 Å (3 O)", "Bader_charge_e": -0.79}]}, "end_over_the_start_eV": {"r²SCAN": 1.08, "HSE06": 0.99, "DD-PBE0": 0.98, "HISS": 0.93, "HSE06, relaxed": 0.99}, "barrier_eV": {"r²SCAN": 1.73, "HSE06": 1.74, "DD-PBE0": 1.79, "HISS": 1.89, "HSE06, relaxed": 1.75}, "barrier's_range_across_methods": {"eV": 0.16, "percent_of_their_mean": 9}, "zero-point_change_eV": -0.02, "rates": {"100 °C": {"prefactor_THz": 9.6, "log10_of_the_rate_per_second": {"r²SCAN": -10.4, "HSE06": -10.6, "DD-PBE0": -11.1, "HISS": -12.6, "HSE06, relaxed": -10.6}, "range_in_decades": 2.2}, "250 °C": {"prefactor_THz": 9.3, "log10_of_the_rate_per_second": {"r²SCAN": -3.7, "HSE06": -3.8, "DD-PBE0": -4.2, "HISS": -5.3, "HSE06, relaxed": -3.8}, "range_in_decades": 1.6}, "400 °C": {"prefactor_THz": 9.1, "log10_of_the_rate_per_second": {"r²SCAN": 0.0, "HSE06": -0.1, "DD-PBE0": -0.4, "HISS": -1.2, "HSE06, relaxed": -0.1}, "range_in_decades": 1.2}}}], "barriers_of_the_other_hops_that_were_found,_in_r²SCAN_at_the_lower_cutoff_eV": [2.37]}], "note_on_the_runs": "A run of rough relaxations has up to four, with the time of all and the steps of the longest.", "run_times": ["rough r²SCAN relaxations of a search, in our DFT code, 6 runs (181 atoms): 137 to 645 s each on 4 vCPUs (AMD EPYC).", "rough r²SCAN bands, with their saddles and descents, in our DFT code, 25 runs (181 atoms): 498 to 4,931 s each on 4 vCPUs (AMD EPYC, AMD EPYC 9755, Intel Xeon).", "r²SCAN saddle search and single point, in our DFT code, 2 runs (181 atoms): 349 to 391 s each on 8 vCPUs (Intel Xeon 6975P-C).", "single points in HSE06, DD-PBE0, HISS, with the search for lower states, in our DFT code, 4 runs (181 atoms): 39 to 69 s each on one H100.", "HSE06 saddle search and single point, in our DFT code, 2 runs (181 atoms): 39 to 44 s each on one H100.", "r²SCAN relaxation and single point, in our DFT code, 2 runs (181 atoms): 277 to 290 s each on 8 vCPUs (AMD EPYC 9755).", "HSE06 relaxation and single point, in our DFT code, 2 runs (181 atoms): 23 to 26 s each on one H100.", "the whole cell's rough r²SCAN force constants, by finite differences, in our DFT code, 3 runs (181 atoms): 228 to 275 s each on one H100."]}